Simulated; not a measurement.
{"series": "The midpoint of the slip by 1/3[1 -1 0 0] on (0 0 0 1) in hcp Ru(1−x)Al(x)", "what_changes": "the composition", "about": "These values are gathered from the members' own records, and the series may have further members that aren't given here. A pair of members is compared in the methods that have both. The methods disagree on it if two put it in opposite orders, each by more than any stated margin, and it's otherwise too close to tell if one is within that margin. Signs are counted likewise. A percentage is null where the mean size is within the margin. Agreement between methods doesn't show that they're right.", "quantities": [{"quantity": "the fault's energy, in mJ/m²", "methods_and_checks": ["r²SCAN relaxed a member in the DFT code, with plane waves and PAW, and any other functional is a single point on that structure, scaled to its own volume but for HSE06 and TASK. The energy of slip hasn't been checked against measurements."], "members": [{"member": "x = 0", "r2SCAN": 975.0, "PBEsol": 999.0, "RPBE": 872.0}, {"member": "x = 0.083", "note": "Its 3 quasirandom cells span 18.9 mJ/m². r²SCAN gave atoms moments of up to 0.36 μB, though the host isn't a magnet. It tends to overstate metals' magnetism.", "r2SCAN": 802.0, "PBEsol": 824.0, "RPBE": 721.0}], "agreement": {"margin": 3.0, "all methods": {"on_each_member's_sign": {"agree": 2, "disagree": 0}, "on_each_pair's_order": {"agree": 1, "disagree": 0}}, "PBEsol against r2SCAN": {"on_each_member's_sign": {"agree": 2, "disagree": 0}, "on_each_pair's_order": {"agree": 1, "disagree": 0}, "mean_difference": 23.0, "mean_absolute_difference_as_percent_of_the_mean_size": 2.6, "mean_absolute_difference_in_changes_between_members_as_percent_of_their_mean_size": 1.2}, "RPBE against r2SCAN": {"on_each_member's_sign": {"agree": 2, "disagree": 0}, "on_each_pair's_order": {"agree": 1, "disagree": 0}, "mean_difference": -92.0, "mean_absolute_difference_as_percent_of_the_mean_size": 10.4, "mean_absolute_difference_in_changes_between_members_as_percent_of_their_mean_size": 12.7}}}]}